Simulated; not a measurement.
{"material": "Pnma Sb₂S₃(100) on P4/nmm WO₃(001)", "family": "junctions of semiconductors and insulators", "design": {"substrate": "WO3", "film": "Sb2S3", "fit": 1}, "method": "One abrupt interface between two stoichiometric slabs in vacuum, at 0 K, with the film strained to the substrate. Indices are on the axes of each space group's standard setting. Each crystal was relaxed beforehand in r²SCAN+rVV10 in VASP. The learned potential PET-MAD ranked its faces and endings, and with D3 chose the arrangement, and but for magnetic metals and some other magnets set the film's thinning and inner displacements and each slab's far face, which DFT holds as they are. r²SCAN+rVV10 in our DFT code (PAW, 480 eV, dipole correction) relaxed up to 6 Å on each side of the interface, and the same atoms of each slab alone, for up to three pairs of endings. The values are those of the pair with the highest work of separation less the cost of its two cuts, which is the potential's less what the bare slabs gain in DFT. Band edges are those of the unstrained bulk crystals in HSE06, plus any spin–orbit shift from r²SCAN in VASP, lined up by the atoms' potentials in each slab's middle, and followed to the interface along any field there.", "check_against_measurements": {"summary": "The valence offsets were compared with published measurements on 103 pairs, whatever face was measured, and the conduction offsets on 40, many of them derived from measured gaps. They were 0.91 and 0.93 eV off (root mean square). Half of the valence offsets were within 0.38 eV, but 19 missed by over 1 eV, and the worst by 3.9 eV. Sorted afterwards, those with a face that is said to be made neutral by a partly filled plane, or with a warning of a field, did no better than predicting no change, and those with a gap of over 6 eV were about 1.2 eV off. The work and the dipole are unchecked. About a fifth of the library was added after this comparison: most of its magnets, ordered alloys and semimetals, every crystal of over 24 atoms, and those with Pr, Nd or a noble gas.", "properties": {"valence offset": {"bar": "missed, with a mean error in a change of 0.92 eV, against a bar of 0.35 and 1.76 for predicting no change", "least_change_taken_as_resolved": "0.95 eV"}, "conduction offset": {"bar": "missed, with a mean error in a change of 0.70 eV, against a bar of 0.35 and 1.42 for predicting no change", "least_change_taken_as_resolved": "0.95 eV"}}}, "warnings": ["Nothing tests how far the two crystals would react in time, or whether this interface could be grown. Other faces, endings or oxygen contents can give very different values."], "caution": "Some of these results are doubtful; see the notes after them.", "substrate": {"formula": "WO3", "space_group": "P4/nmm", "lattice_lengths_A": [5.302, 5.302, 3.92], "face": "(001)", "cells_in_the_ending": 1, "outer_planes_before_relaxing": "O, WO₄ at 2.0 Å, W at 2.3 Å (the cut goes through a plane of O₂, and leaves it partly filled, with O)", "on_the_relaxed_bare_face": "each element's outermost atom lies at a depth of 0.0 Å for O and 1.7 Å for W", "hse06_gap_eV": 1.66, "r2scan_rvv10_gap_without_spin_orbit_coupling_eV": 0.94, "spin_orbit_coupling_included": true, "bare_ionisation_energy_eV": 8.54, "bare_electron_affinity_eV": 6.88}, "film": {"formula": "Sb2S3", "space_group": "Pnma", "lattice_lengths_A": [11.443, 3.839, 11.22], "face": "(100)", "cells_in_the_ending": 1, "outer_planes_before_relaxing": "S, SbS at 0.8 Å, SbS at 1.9 Å, SbS at 2.8 Å", "on_the_relaxed_bare_face": "each element's outermost atom lies at a depth of 0.0 Å for S and 0.7 Å for Sb", "note": "The lattice lengths are the unstrained crystal's, and the bare levels the strained film's.", "hse06_gap_eV": 1.78, "r2scan_rvv10_gap_without_spin_orbit_coupling_eV": 1.47, "spin_orbit_coupling_included": true, "bare_ionisation_energy_eV": 5.77, "bare_electron_affinity_eV": 3.98}, "fit": "2 cells of Sb₂S₃(100) on 3 of WO₃(001), with [010] along [110], in 84.3 Å² and 224 atoms; the film is strained by +0.2% and −2.3% in the plane and +1.0% along its normal", "values": {"valence_offset_eV": 1.61, "conduction_offset_eV": 1.73, "work_of_separation_J_per_m2": 0.18, "shortest_distance_across_A": 2.76, "interface_dipole_eV": -1.17, "alignment": "staggered (type II), with the lower conduction edge in WO₃ and the higher valence edge in Sb₂S₃"}, "standard_errors": {"valence_offset_eV": 0.2, "conduction_offset_eV": 0.2, "interface_dipole_eV": 0.2}, "definitions": {"valence_offset_eV": "The film's valence edge less the substrate's.", "conduction_offset_eV": "The film's conduction edge less the substrate's.", "work_of_separation_J_per_m2": "The energy to part the interface into two relaxed slabs, with the film still strained.", "shortest_distance_across_A": "The shortest distance between an atom of the substrate and one of the film.", "interface_dipole_eV": "How far joining raises the film's levels against the substrate's, from where a common vacuum level puts them.", "standard_errors": "Rough allowances for tied endings, a field in a slab, charge in r²SCAN's bands or a semimetal's gap on the k-mesh. They aren't statistical, and leave out the method's own error."}, "search": ["the learned potential PET-MAD, with D3's dispersion, relaxed 32 placings, and has a work of separation of 0.24 J/m² for this one", "WO₃ ends, before relaxing and in one cell of its face, in O, WO₄ at 2.0 Å, W at 2.3 Å (the cut goes through a plane of O₂, and leaves it partly filled, with O)", "Sb₂S₃ ends, before relaxing and in one cell of its face, in S, SbS at 0.8 Å, SbS at 1.9 Å, SbS at 2.8 Å"], "other_endings": [], "bonding": "shortest distance across 2.76 Å (S–O, the film's atom first); contacts within 1.17 times their covalent radii and 0.7 Å of both atoms' shortest: none", "structure": {"cell_A": [[5.302, 5.302, 0.0], [-10.605, 5.302, 0.0], [0.0, 0.0, 61.44]], "symbols": "O W O O O O W O O W O O O O W O O W O O O O W O O W O O O O W O O W O O O O W O O W O O O O W O O W O O O O W O O W O O O O W O O W O O O O W O O W O O O O W O O W O O O O W O O W O O O O W O O W O O O O W O O W O O O O W O O W O O O O W O O W O O O O W O O W O O O O W O O W O O O O W O S Sb S S Sb Sb S S Sb S S Sb S S Sb Sb S S Sb S S Sb S S Sb Sb S S Sb S S Sb S S Sb Sb S S Sb S S Sb S S Sb Sb S S Sb S S Sb S S Sb Sb S S Sb S S Sb S S Sb Sb S S Sb S S Sb S S Sb Sb S S Sb S", "substrate_atoms": 144, "positions_from_the_learned_potential_A": [[-5.3, 7.95, 6.91], [-5.3, 7.96, 8.59], [-1.35, 6.6, 8.87], [-3.95, 6.6, 8.87], [-3.96, 9.31, 8.86], [-6.66, 4.0, 8.86], [-2.65, 5.3, 9.28], [-5.31, 7.96, 10.91], [-2.65, 5.3, 11.0], [-5.3, 7.95, 12.67], [-1.33, 6.63, 12.93], [-3.98, 6.63, 12.93], [-3.98, 9.28, 12.93], [-6.63, 3.98, 12.93], [-2.65, 5.3, 13.18], [-5.3, 7.95, 14.84], [-2.65, 5.3, 14.94], [-5.3, 7.95, 16.59], [-1.33, 6.63, 16.85], [-3.98, 6.63, 16.85], [-3.98, 9.28, 16.85], [-6.63, 3.98, 16.85], [-2.65, 5.3, 17.1], [-5.3, 7.95, 18.76], [-2.65, 5.3, 18.86], [-5.3, 7.95, 20.51], [-1.33, 6.63, 20.77], [-3.98, 6.63, 20.77], [-3.98, 9.28, 20.77], [-6.63, 3.98, 20.77], [-2.65, 5.3, 21.02], [-5.3, 7.95, 22.68], [-2.65, 5.3, 22.78], [-5.3, 7.95, 24.43], [-1.33, 6.63, 24.69], [-3.98, 6.63, 24.69], [-3.98, 9.28, 24.69], [-6.63, 3.98, 24.69], [-2.65, 5.3, 25.01], [-5.3, 7.97, 26.69], [-2.63, 5.29, 26.76], [-5.28, 7.98, 28.4], [-1.3, 6.65, 28.82], [-4.0, 6.64, 28.72], [-4.0, 9.26, 28.86], [-6.6, 3.95, 28.83], [-2.65, 5.32, 29.04], [-2.78, 5.44, 30.75], [-0.0, 2.65, 6.91], [0.01, 2.65, 8.59], [-6.66, 6.6, 8.87], [-9.25, 6.6, 8.87], [1.35, 4.01, 8.86], [3.94, 4.0, 8.86], [-7.95, 5.3, 9.28], [-0.0, 2.66, 10.91], [-7.95, 5.3, 11.0], [0.0, 2.65, 12.67], [-6.63, 6.63, 12.93], [1.33, 1.33, 12.93], [1.33, 3.98, 12.93], [-6.63, 9.28, 12.93], [-7.95, 5.3, 13.18], [0.0, 2.65, 14.84], [-7.95, 5.3, 14.94], [0.0, 2.65, 16.59], [-6.63, 6.63, 16.85], [1.33, 1.33, 16.85], [1.33, 3.98, 16.85], [-6.63, 9.28, 16.85], [-7.95, 5.3, 17.1], [0.0, 2.65, 18.76], [-7.95, 5.3, 18.86], [0.0, 2.65, 20.51], [-6.63, 6.63, 20.77], [1.33, 1.33, 20.77], [1.33, 3.98, 20.77], [-6.63, 9.28, 20.77], [-7.95, 5.3, 21.02], [0.0, 2.65, 22.68], [-7.95, 5.3, 22.78], [0.0, 2.65, 24.43], [-6.63, 6.63, 24.69], [1.33, 1.33, 24.69], [1.33, 3.98, 24.69], [-6.63, 9.28, 24.69], [-7.95, 5.3, 25.01], [-0.02, 2.66, 26.7], [-7.95, 5.31, 26.76], [-0.03, 2.63, 28.42], [-6.59, 6.66, 28.87], [1.3, 1.35, 28.86], [1.28, 3.95, 28.84], [-6.62, 9.25, 28.74], [-7.93, 5.32, 29.13], [-7.92, 5.29, 30.82], [-0.0, 7.95, 6.91], [-5.3, 2.65, 8.59], [-1.35, 1.3, 8.87], [1.35, 6.6, 8.87], [-3.96, 4.01, 8.86], [-1.36, 4.0, 8.86], [2.66, 5.3, 9.28], [-5.31, 2.66, 10.91], [2.65, 5.3, 11.0], [-0.0, 7.95, 12.67], [-1.33, 1.33, 12.93], [1.33, 6.63, 12.93], [-3.98, 3.98, 12.93], [-1.33, 3.98, 12.93], [2.65, 5.3, 13.18], [-0.0, 7.95, 14.84], [2.65, 5.3, 14.94], [-0.0, 7.95, 16.59], [-1.33, 1.33, 16.85], [1.33, 6.63, 16.85], [-3.98, 3.98, 16.85], [-1.33, 3.98, 16.85], [2.65, 5.3, 17.1], [-0.0, 7.95, 18.76], [2.65, 5.3, 18.86], [-0.0, 7.95, 20.51], [-1.33, 1.33, 20.77], [1.33, 6.63, 20.77], [-3.98, 3.98, 20.77], [-1.33, 3.98, 20.77], [2.65, 5.3, 21.02], [-0.0, 7.95, 22.68], [2.65, 5.3, 22.78], [-0.0, 7.95, 24.43], [-1.33, 1.33, 24.69], [1.33, 6.63, 24.69], [-3.98, 3.98, 24.69], [-1.33, 3.98, 24.69], [2.65, 5.3, 25.01], [0.02, 7.93, 26.7], [2.63, 5.31, 26.76], [-5.29, 2.65, 28.41], [-1.32, 1.35, 28.8], [1.29, 6.65, 28.9], [-4.0, 3.95, 28.82], [-1.31, 3.96, 28.89], [2.63, 5.26, 29.07], [2.77, 5.19, 30.75], [-4.03, 9.34, 54.53], [-6.54, 9.2, 53.83], [-3.3, 5.97, 53.8], [1.42, 3.9, 52.66], [-2.78, 8.1, 52.6], [-1.44, 4.11, 51.78], [-5.89, 8.56, 51.56], [-1.11, 6.42, 50.76], [2.16, 3.15, 50.43], [-0.44, 3.1, 49.73], [-3.05, 8.38, 48.75], [-3.13, 5.81, 48.07], [-6.35, 9.01, 47.83], [-0.54, 5.86, 46.92], [-4.12, 9.44, 46.71], [-0.25, 2.93, 46.01], [-3.83, 6.5, 45.81], [1.98, 3.35, 44.91], [-1.26, 6.56, 44.66], [-1.33, 4.0, 43.99], [-3.97, 9.29, 42.96], [-6.55, 9.2, 42.29], [-3.32, 6.01, 42.05], [1.47, 3.85, 41.14], [-2.89, 8.23, 40.93], [-1.46, 4.13, 40.24], [-5.84, 8.51, 40.03], [-1.04, 6.36, 39.13], [2.19, 3.15, 38.89], [-0.39, 3.06, 38.21], [-3.13, 8.44, 37.23], [-3.19, 5.85, 36.55], [-6.44, 9.11, 36.2], [-0.64, 5.96, 35.43], [-4.12, 9.44, 35.17], [-0.17, 2.83, 34.48], [-3.94, 6.61, 34.33], [1.94, 3.34, 33.21], [-1.28, 6.56, 33.13], [-1.34, 4.01, 32.56], [-6.68, 6.69, 54.53], [-9.19, 6.55, 53.83], [-5.95, 3.31, 53.8], [-1.23, 1.25, 52.66], [-5.43, 5.45, 52.6], [1.21, 6.76, 51.78], [-8.55, 5.91, 51.56], [-3.76, 3.77, 50.76], [-0.49, 0.5, 50.43], [2.21, 5.75, 49.73], [-5.7, 5.73, 48.75], [-5.78, 3.16, 48.07], [-9.0, 6.36, 47.83], [-3.19, 3.21, 46.92], [-6.77, 6.78, 46.71], [2.4, 5.59, 46.01], [-6.48, 3.85, 45.81], [-0.67, 0.7, 44.91], [-3.91, 3.9, 44.66], [1.32, 6.66, 43.99], [-6.62, 6.64, 42.96], [-9.2, 6.55, 42.29], [-5.97, 3.36, 42.05], [-1.18, 1.2, 41.14], [-5.54, 5.58, 40.93], [1.19, 6.78, 40.24], [-8.49, 5.86, 40.03], [-3.69, 3.71, 39.13], [-0.46, 0.5, 38.89], [2.27, 5.71, 38.21], [-5.77, 5.79, 37.23], [-5.82, 3.18, 36.52], [-9.05, 6.42, 36.26], [-3.3, 3.31, 35.43], [-6.78, 6.78, 35.16], [2.49, 5.48, 34.36], [-6.58, 3.94, 34.31], [-0.67, 0.72, 33.21], [-3.9, 3.94, 33.14], [1.2, 6.77, 32.47]], "relaxed_positions_A": [[-5.3, 7.95, 6.91], [-5.3, 7.96, 8.59], [-1.35, 6.6, 8.87], [-3.95, 6.6, 8.87], [-3.96, 9.31, 8.86], [-6.66, 4.0, 8.86], [-2.65, 5.3, 9.28], [-5.31, 7.96, 10.91], [-2.65, 5.3, 11.0], [-5.3, 7.95, 12.67], [-1.33, 6.63, 12.93], [-3.98, 6.63, 12.93], [-3.98, 9.28, 12.93], [-6.63, 3.98, 12.93], [-2.65, 5.3, 13.18], [-5.3, 7.95, 14.84], [-2.65, 5.3, 14.94], [-5.3, 7.95, 16.59], [-1.33, 6.63, 16.85], [-3.98, 6.63, 16.85], [-3.98, 9.28, 16.85], [-6.63, 3.98, 16.85], [-2.65, 5.3, 17.1], [-5.3, 7.95, 18.76], [-2.65, 5.3, 18.86], [-5.3, 7.95, 20.51], [-1.33, 6.63, 20.77], [-3.98, 6.63, 20.77], [-3.98, 9.28, 20.77], [-6.63, 3.98, 20.77], [-2.65, 5.3, 21.02], [-5.3, 7.95, 22.68], [-2.65, 5.3, 22.78], [-5.3, 7.95, 24.43], [-1.33, 6.63, 24.69], [-3.98, 6.63, 24.69], [-3.98, 9.28, 24.69], [-6.63, 3.98, 24.69], [-2.65, 5.3, 24.97], [-5.31, 7.97, 26.59], [-2.64, 5.29, 26.72], [-5.3, 7.97, 28.31], [-1.3, 6.64, 28.74], [-4.0, 6.65, 28.64], [-4.0, 9.25, 28.76], [-6.6, 3.94, 28.78], [-2.66, 5.31, 28.99], [-2.78, 5.43, 30.69], [-0.0, 2.65, 6.91], [0.01, 2.65, 8.59], [-6.66, 6.6, 8.87], [-9.25, 6.6, 8.87], [1.35, 4.01, 8.86], [3.94, 4.0, 8.86], [-7.95, 5.3, 9.28], [-0.0, 2.66, 10.91], [-7.95, 5.3, 11.0], [0.0, 2.65, 12.67], [-6.63, 6.63, 12.93], [1.33, 1.33, 12.93], [1.33, 3.98, 12.93], [-6.63, 9.28, 12.93], [-7.95, 5.3, 13.18], [0.0, 2.65, 14.84], [-7.95, 5.3, 14.94], [0.0, 2.65, 16.59], [-6.63, 6.63, 16.85], [1.33, 1.33, 16.85], [1.33, 3.98, 16.85], [-6.63, 9.28, 16.85], [-7.95, 5.3, 17.1], [0.0, 2.65, 18.76], [-7.95, 5.3, 18.86], [0.0, 2.65, 20.51], [-6.63, 6.63, 20.77], [1.33, 1.33, 20.77], [1.33, 3.98, 20.77], [-6.63, 9.28, 20.77], [-7.95, 5.3, 21.02], [0.0, 2.65, 22.68], [-7.95, 5.3, 22.78], [0.0, 2.65, 24.43], [-6.63, 6.63, 24.69], [1.33, 1.33, 24.69], [1.33, 3.98, 24.69], [-6.63, 9.28, 24.69], [-7.95, 5.3, 24.98], [-0.02, 2.66, 26.64], [-7.95, 5.3, 26.72], [-0.01, 2.65, 28.36], [-6.6, 6.65, 28.78], [1.3, 1.35, 28.78], [1.29, 3.96, 28.75], [-6.61, 9.25, 28.67], [-7.94, 5.32, 29.06], [-7.94, 5.29, 30.75], [-0.0, 7.95, 6.91], [-5.3, 2.65, 8.59], [-1.35, 1.3, 8.87], [1.35, 6.6, 8.87], [-3.96, 4.01, 8.86], [-1.36, 4.0, 8.86], [2.66, 5.3, 9.28], [-5.31, 2.66, 10.91], [2.65, 5.3, 11.0], [0.0, 7.95, 12.67], [-1.33, 1.33, 12.93], [1.33, 6.63, 12.93], [-3.98, 3.98, 12.93], [-1.33, 3.98, 12.93], [2.65, 5.3, 13.18], [0.0, 7.95, 14.84], [2.65, 5.3, 14.94], [0.0, 7.95, 16.59], [-1.33, 1.33, 16.85], [1.33, 6.63, 16.85], [-3.98, 3.98, 16.85], [-1.33, 3.98, 16.85], [2.65, 5.3, 17.1], [0.0, 7.95, 18.76], [2.65, 5.3, 18.86], [0.0, 7.95, 20.51], [-1.33, 1.33, 20.77], [1.33, 6.63, 20.77], [-3.98, 3.98, 20.77], [-1.33, 3.98, 20.77], [2.65, 5.3, 21.02], [0.0, 7.95, 22.68], [2.65, 5.3, 22.78], [0.0, 7.95, 24.43], [-1.33, 1.33, 24.69], [1.33, 6.63, 24.69], [-3.98, 3.98, 24.69], [-1.33, 3.98, 24.69], [2.65, 5.3, 24.97], [0.02, 7.94, 26.63], [2.64, 5.31, 26.72], [-5.3, 2.64, 28.35], [-1.31, 1.35, 28.74], [1.29, 6.66, 28.84], [-3.99, 3.95, 28.74], [-1.31, 3.95, 28.84], [2.65, 5.29, 29.02], [2.76, 5.19, 30.7], [-4.08, 9.4, 54.57], [-6.6, 9.25, 53.86], [-3.35, 6.02, 53.83], [1.36, 3.96, 52.69], [-2.84, 8.16, 52.64], [-1.5, 4.16, 51.82], [-5.95, 8.62, 51.59], [-1.16, 6.48, 50.79], [2.1, 3.21, 50.46], [-0.49, 3.16, 49.77], [-3.11, 8.43, 48.78], [-3.19, 5.87, 48.11], [-6.4, 9.07, 47.86], [-0.6, 5.92, 46.96], [-4.18, 9.49, 46.75], [-0.31, 2.99, 46.05], [-3.89, 6.56, 45.84], [1.92, 3.41, 44.94], [-1.32, 6.61, 44.7], [-1.39, 4.06, 44.02], [-4.03, 9.35, 42.99], [-6.61, 9.25, 42.33], [-3.38, 6.06, 42.09], [1.42, 3.91, 41.18], [-2.95, 8.28, 40.96], [-1.51, 4.18, 40.27], [-5.89, 8.57, 40.06], [-1.1, 6.42, 39.17], [2.13, 3.21, 38.92], [-0.44, 3.11, 38.25], [-3.12, 8.43, 37.24], [-3.17, 5.84, 36.56], [-6.43, 9.1, 36.25], [-0.61, 5.93, 35.44], [-4.13, 9.45, 35.2], [-0.15, 2.82, 34.45], [-3.9, 6.57, 34.33], [1.98, 3.3, 33.22], [-1.27, 6.56, 33.17], [-1.33, 4.0, 32.54], [-6.74, 6.75, 54.57], [-9.25, 6.6, 53.86], [-6.0, 3.37, 53.83], [-1.29, 1.3, 52.69], [-5.49, 5.51, 52.64], [1.15, 6.81, 51.82], [-8.6, 5.97, 51.59], [-3.81, 3.83, 50.79], [-0.55, 0.56, 50.46], [2.16, 5.81, 49.77], [-5.76, 5.78, 48.78], [-5.84, 3.22, 48.11], [-9.05, 6.41, 47.86], [-3.25, 3.27, 46.96], [-6.83, 6.84, 46.75], [2.34, 5.64, 46.05], [-6.54, 3.91, 45.84], [-0.73, 0.76, 44.94], [-3.97, 3.96, 44.7], [1.26, 6.71, 44.02], [-6.68, 6.69, 42.99], [-9.26, 6.6, 42.33], [-6.03, 3.41, 42.09], [-1.23, 1.26, 41.18], [-5.6, 5.63, 40.96], [1.14, 6.83, 40.27], [-8.55, 5.91, 40.06], [-3.75, 3.77, 39.17], [-0.52, 0.56, 38.92], [2.21, 5.77, 38.25], [-5.76, 5.78, 37.24], [-5.81, 3.16, 36.54], [-9.05, 6.41, 36.29], [-3.26, 3.28, 35.44], [-6.79, 6.8, 35.2], [2.5, 5.47, 34.36], [-6.54, 3.9, 34.31], [-0.64, 0.68, 33.22], [-3.89, 3.94, 33.17], [1.22, 6.75, 32.47]], "largest_force_eV_per_A": 0.074}, "notes_on_the_results": {"warnings": ["The slab of WO₃ carries a field, by which its levels are put 0.13 eV lower at the interface than in its middle. The values are less sure for that.", "WO₃'s bare levels, and so the dipole, are those of its partly filled plane, and may be far from a real surface's. So may the line-up, where the crystals hardly bond.", "In r²SCAN's narrower gaps the two crystals' bands overlap, so charge that passes between them may make the offsets too small."]}, "run_times": ["structure search with the learned potential PET-MAD and D3 (224 atoms): 614 s on 16 vCPUs (Intel Xeon).", "r²SCAN+rVV10 potentials and edges of a bulk crystal in our DFT code, 2 runs (8 to 20 atoms): 6 to 8 s each on 16 vCPUs (AMD EPYC, Intel Xeon).", "HSE06 band edges of a bulk crystal in our DFT code, 2 runs (8 to 20 atoms): 5 to 18 s each on 16 vCPUs (AMD EPYC).", "r²SCAN+rVV10 relaxation of a slab in our DFT code, 3 runs (80 to 224 atoms): 39 to 687 s each on 16 vCPUs (AMD EPYC).", "r²SCAN+rVV10 single point of a slab in our DFT code, 3 runs (80 to 224 atoms): 32 to 308 s each on 16 vCPUs (AMD EPYC)."]}